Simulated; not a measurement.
{"material": "F-43m AlSb(110) on Ia-3 Y₂O₃(110)", "family": "junctions of semiconductors and insulators", "design": {"substrate": "Y2O3", "film": "AlSb", "fit": 1}, "method": "One abrupt interface between two stoichiometric slabs in vacuum, at 0 K, with the film strained to the substrate. Indices are on the axes of each space group's standard setting. Each crystal was relaxed beforehand in r²SCAN+rVV10 in VASP. The learned potential PET-MAD ranked its faces and endings, and with D3 chose the arrangement, and but for magnetic metals and some other magnets set the film's thinning and inner displacements and each slab's far face, which DFT holds as they are. r²SCAN+rVV10 in our DFT code (PAW, 480 eV, dipole correction) relaxed up to 6 Å on each side of the interface, and the same atoms of each slab alone, for up to three pairs of endings. The values are those of the pair with the highest work of separation less the cost of its two cuts, which is the potential's less what the bare slabs gain in DFT. Band edges are those of the unstrained bulk crystals in HSE06, plus any spin–orbit shift from r²SCAN in VASP, lined up by the atoms' potentials in each slab's middle, and followed to the interface along any field there.", "check_against_measurements": {"summary": "The valence offsets were compared with published measurements on 103 pairs, whatever face was measured, and the conduction offsets on 40, many of them derived from measured gaps. They were 0.91 and 0.93 eV off (root mean square). Half of the valence offsets were within 0.38 eV, but 19 missed by over 1 eV, and the worst by 3.9 eV. Sorted afterwards, those with a face that is said to be made neutral by a partly filled plane, or with a warning of a field, did no better than predicting no change, and those with a gap of over 6 eV were about 1.2 eV off. The work and the dipole are unchecked. About a fifth of the library was added after this comparison: most of its magnets, ordered alloys and semimetals, every crystal of over 24 atoms, and those with Pr, Nd or a noble gas.", "properties": {"valence offset": {"bar": "missed, with a mean error in a change of 0.92 eV, against a bar of 0.35 and 1.76 for predicting no change", "least_change_taken_as_resolved": "0.95 eV"}, "conduction offset": {"bar": "missed, with a mean error in a change of 0.70 eV, against a bar of 0.35 and 1.42 for predicting no change", "least_change_taken_as_resolved": "0.95 eV"}}}, "known_limit": "Our DFT code often warns that a k-mesh, which is shifted off Γ, lacks the crystal's symmetry. For 107 bulk crystals with that warning, the HSE06 gaps were within 0.1 eV of VASP's. Its effect on the slabs is untested.", "warnings": ["Only those faces of Y₂O₃ that have small cells were tried, so it may have one of lower energy.", "Nothing tests how far the two crystals would react in time, or whether this interface could be grown. Other faces, endings or oxygen contents can give very different values."], "substrate": {"formula": "Y2O3", "space_group": "Ia-3", "lattice_lengths_A": [10.585, 10.585, 10.585], "face": "(110)", "cells_in_the_ending": 1, "outer_planes_before_relaxing": "YO₃, Y₃O₂ at 0.4 Å, O at 0.6 Å, Y₃O₃ at 2.1 Å", "on_the_relaxed_bare_face": "each element's outermost atom lies at a depth of 0.0 Å for O and 0.2 Å for Y", "hse06_gap_eV": 5.68, "r2scan_rvv10_gap_without_spin_orbit_coupling_eV": 4.61, "spin_orbit_coupling_included": true, "bare_ionisation_energy_eV": 6.1, "bare_electron_affinity_eV": 0.42}, "film": {"formula": "AlSb", "space_group": "F-43m", "lattice_lengths_A": [6.165, 6.165, 6.165], "face": "(110)", "cells_in_the_ending": 1, "outer_planes_before_relaxing": "AlSb, AlSb at 2.2 Å", "on_the_relaxed_bare_face": "each element's outermost atom lies at a depth of 0.0 Å for Sb and 0.8 Å for Al", "note": "The lattice lengths are the unstrained crystal's, and the bare levels the strained film's.", "hse06_gap_eV": 1.55, "r2scan_rvv10_gap_without_spin_orbit_coupling_eV": 1.45, "spin_orbit_coupling_included": true, "bare_ionisation_energy_eV": 5.02, "bare_electron_affinity_eV": 3.47}, "fit": "6 cells of AlSb(110) on 2 of Y₂O₃(110), with [1-1-1] along [001], in 158.5 Å² and 332 atoms; the film is strained by −0.9% and −0.9% in the plane and +0.6% along its normal", "values": {"valence_offset_eV": 3.06, "conduction_offset_eV": -1.07, "work_of_separation_J_per_m2": 0.8, "shortest_distance_across_A": 1.74, "interface_dipole_eV": 1.98, "alignment": "straddling (type I), with the lower conduction edge in AlSb and the higher valence edge in AlSb"}, "standard_errors": {"work_of_separation_J_per_m2": 0.01, "valence_offset_eV": 0.16, "conduction_offset_eV": 0.16, "interface_dipole_eV": 0.08, "shortest_distance_across_A": 0.02}, "definitions": {"valence_offset_eV": "The film's valence edge less the substrate's.", "conduction_offset_eV": "The film's conduction edge less the substrate's.", "work_of_separation_J_per_m2": "The energy to part the interface into two relaxed slabs, with the film still strained.", "shortest_distance_across_A": "The shortest distance between an atom of the substrate and one of the film.", "interface_dipole_eV": "How far joining raises the film's levels against the substrate's, from where a common vacuum level puts them.", "standard_errors": "Rough allowances for tied endings, a field in a slab, charge in r²SCAN's bands or a semimetal's gap on the k-mesh. They aren't statistical, and leave out the method's own error."}, "search": ["the learned potential PET-MAD, with D3's dispersion, relaxed 64 placings of 2 pairs of endings, and has a work of separation of 0.86 J/m² for this one", "Y₂O₃ ends, before relaxing and in one cell of its face, in YO₃, Y₃O₂ at 0.4 Å, O at 0.6 Å, Y₃O₃ at 2.1 Å", "AlSb ends, before relaxing and in one cell of its face, in AlSb, AlSb at 2.2 Å"], "other_endings": ["in the same DFT with Y₂O₃ ending in Y₃O₃, YO₃ at 0.4 Å, YO₃ at 1.9 Å, Y₃O₂ at 2.2 Å, which ranks 0.02 J/m² behind: valence offset +2.73 eV, conduction offset −1.39 eV, dipole +1.83 eV and work of separation 0.78 J/m², with a bare ionisation energy of 5.92 eV for Y₂O₃ and Al–O nearest across (its joined cell's furthest atom, of Al, moved 1.01 Å)", "another pair of endings ties with the first, in this ranking or in the potential's alone, so its values could have come first"], "bonding": "shortest distance across 1.74 Å (Al–O, the film's atom first); contacts within 1.17 times their covalent radii and 0.7 Å of both atoms' shortest: Al–O 1.9 per nm² at 1.74–1.78 Å, Sb–Y 5.0 per nm² at 3.10–3.65 Å, Al–Y 1.3 per nm² at 3.53–3.60 Å", "structure": {"cell_A": [[6.111, 8.643, 0.0], [-12.223, 8.643, 0.0], [0.0, 0.0, 56.0]], "symbols": "Y O O O Y Y O O O Y O Y O O Y Y O O Y O Y O O O Y Y O O O Y O Y O O Y Y O O Y O Y O O O Y Y O O O Y O Y O O Y Y O O Y O Y O O O Y Y O O O Y O Y O O Y Y O O Y O Y O O O Y Y O O O Y O Y O O Y Y O O Y O Y O O O Y Y O O O Y O Y O O Y Y O O Y O Y O O O Y Y O O O Y O Y O O Y Y O O Y O Y O O O Y Y O O O Y O Y O O Y Y O O Y O Y O O O Y Y O O O Y O Y O O Y Y O O Y O Y O O O Y Y O O O Y O Y O O Y Y O O Y O Al Sb Al Sb Al Sb Al Sb Al Sb Al Sb Al Sb Al Sb Al Sb Al Sb Al Sb Al Sb Al Sb Al Sb Al Sb Al Sb Al Sb Al Sb Al Sb Al Sb Al Sb Al Sb Al Sb Al Sb Al Sb Al Sb Al Sb Al Sb Al Sb Al Sb Al Sb Al Sb Al Sb Al Sb Al Sb Al Sb Al Sb Al Sb Al Sb Al Sb Al Sb Al Sb Al Sb Al Sb Al Sb Al Sb Al Sb Al Sb Al Sb Al Sb Al Sb Al Sb Al Sb Al Sb Al Sb Al Sb Al Sb Al Sb Al Sb Al Sb Al Sb Al Sb Al Sb Al Sb Al Sb Al Sb", "substrate_atoms": 200, "positions_from_the_learned_potential_A": [[1.74, 5.12, 7.13], [5.42, 8.01, 7.1], [-7.07, 9.47, 7.08], [-8.3, 13.78, 7.17], [-7.84, 11.57, 7.33], [-1.75, 7.26, 7.34], [-5.73, 11.91, 7.48], [2.05, 3.07, 7.42], [-0.43, 5.52, 7.29], [-4.92, 9.83, 7.5], [-0.76, 8.55, 8.71], [4.39, 6.61, 8.71], [2.04, 6.4, 8.84], [-0.49, 2.27, 8.99], [-1.5, 4.28, 8.96], [-7.67, 8.62, 9.03], [-5.62, 14.97, 9.12], [-8.2, 10.82, 9.36], [-10.54, 10.66, 9.31], [-5.43, 8.74, 9.36], [-1.33, 7.4, 10.73], [-5.63, 11.89, 10.77], [-8.16, 14.25, 10.75], [-0.47, 5.26, 10.86], [1.73, 5.68, 10.96], [-4.4, 10.01, 10.94], [2.05, 3.47, 11.02], [0.84, 7.84, 11.1], [-11.37, 9.43, 11.11], [-7.83, 12.04, 11.18], [3.92, 8.64, 12.49], [-4.78, 13.1, 12.56], [-2.33, 6.71, 12.57], [-8.44, 10.48, 12.72], [-7.64, 15.12, 12.81], [1.53, 2.16, 12.81], [-0.73, 2.48, 12.89], [2.33, 6.25, 13.04], [1.73, 8.5, 13.05], [-6.97, 12.97, 13.12], [-4.38, 9.58, 14.43], [2.19, 3.52, 14.51], [-0.86, 5.12, 14.52], [-11.23, 9.5, 14.59], [-1.73, 7.28, 14.68], [-7.84, 11.6, 14.68], [0.47, 7.7, 14.76], [5.12, 7.38, 14.83], [-6.58, 9.72, 14.84], [1.33, 5.54, 14.92], [-6.84, 12.87, 16.23], [1.33, 2.3, 16.3], [-4.05, 10.76, 16.31], [2.58, 6.62, 16.47], [-7.64, 8.64, 16.55], [-1.53, 4.32, 16.55], [-8.69, 10.66, 16.63], [-2.06, 6.52, 16.79], [-7.44, 14.98, 16.79], [0.73, 4.41, 16.87], [-7.44, 11.74, 18.18], [0.47, 7.56, 18.26], [-11.23, 9.91, 18.26], [-6.58, 9.58, 18.34], [-4.38, 10.0, 18.42], [1.73, 5.68, 18.42], [5.12, 7.79, 18.5], [-5.25, 12.16, 18.57], [-8.31, 13.77, 18.58], [-1.73, 7.7, 18.66], [0.84, 4.34, 20.05], [-7.85, 8.78, 20.08], [-8.43, 11.07, 20.06], [-5.4, 14.78, 20.2], [1.52, 2.16, 20.29], [4.58, 6.48, 20.29], [2.32, 6.8, 20.38], [-3.79, 10.53, 20.53], [-1.33, 4.17, 20.55], [-10.05, 8.66, 20.56], [1.75, 5.33, 22.02], [5.2, 7.82, 22.02], [-7.12, 9.52, 22.14], [-8.19, 13.83, 22.06], [-7.81, 11.65, 22.07], [-1.65, 7.33, 22.12], [-5.62, 12.02, 22.28], [-10.03, 11.69, 22.38], [-0.54, 5.41, 22.5], [-4.76, 9.86, 22.54], [-0.66, 8.61, 23.56], [4.43, 6.63, 23.83], [2.17, 6.7, 23.68], [-0.4, 2.36, 23.64], [-4.5, 13.01, 23.91], [-7.65, 8.51, 24.11], [-5.73, 14.74, 23.86], [-8.58, 10.39, 25.12], [-10.57, 10.45, 24.06], [-5.48, 8.68, 24.17], [-1.32, 13.77, 7.13], [-3.74, 8.01, 7.1], [2.1, 9.47, 7.08], [-5.24, 5.14, 7.17], [1.32, 11.57, 7.33], [-4.81, 15.91, 7.34], [-2.68, 3.27, 7.48], [-1.01, 11.71, 7.42], [-3.49, 14.17, 7.29], [4.25, 9.83, 7.5], [-9.92, 8.55, 8.71], [-4.77, 6.61, 8.71], [-7.13, 6.4, 8.84], [-3.55, 10.91, 8.99], [-4.55, 12.93, 8.96], [1.5, 8.62, 9.03], [-2.56, 6.33, 9.12], [0.96, 10.82, 9.36], [-1.37, 10.66, 9.31], [3.74, 8.74, 9.36], [-4.38, 16.05, 10.73], [-2.57, 3.25, 10.77], [-5.1, 5.61, 10.75], [-3.53, 13.9, 10.86], [-7.44, 5.68, 10.96], [-1.35, 1.37, 10.94], [-1.0, 12.11, 11.02], [-8.33, 7.84, 11.1], [-2.21, 9.43, 11.11], [-4.77, 3.39, 11.18], [-5.25, 8.64, 12.49], [-1.73, 4.46, 12.56], [-5.38, 15.36, 12.57], [0.73, 10.48, 12.72], [-4.58, 6.48, 12.81], [-1.53, 10.8, 12.81], [-3.78, 11.13, 12.89], [-6.84, 6.25, 13.04], [-7.44, 8.5, 13.05], [-3.92, 4.33, 13.12], [-1.33, 0.94, 14.43], [-0.86, 12.16, 14.51], [-3.92, 13.77, 14.52], [-2.06, 9.5, 14.59], [-4.78, 15.92, 14.68], [1.33, 11.6, 14.68], [-8.69, 7.7, 14.76], [-4.05, 7.38, 14.83], [2.58, 9.72, 14.84], [-7.84, 5.54, 14.92], [-3.78, 4.23, 16.23], [-1.73, 10.94, 16.3], [-0.99, 2.12, 16.31], [-6.58, 6.62, 16.47], [1.53, 8.64, 16.55], [-4.58, 12.96, 16.55], [0.47, 10.66, 16.63], [-5.12, 15.17, 16.79], [-4.38, 6.34, 16.79], [-2.33, 13.05, 16.87], [-4.38, 3.1, 18.18], [-8.69, 7.56, 18.26], [-2.06, 9.91, 18.26], [2.58, 9.58, 18.34], [-1.33, 1.36, 18.42], [-7.44, 5.68, 18.42], [-4.05, 7.79, 18.5], [-2.19, 3.52, 18.57], [-5.25, 5.13, 18.58], [-4.78, 16.35, 18.66], [-2.21, 12.96, 19.93], [1.35, 8.78, 20.06], [0.74, 11.01, 20.05], [-2.29, 6.16, 20.22], [-1.53, 10.82, 20.26], [-4.57, 6.49, 20.3], [-6.8, 6.84, 20.36], [-0.74, 1.92, 20.53], [-4.38, 12.8, 20.51], [-0.85, 8.64, 20.59], [-7.42, 5.28, 21.91], [-3.81, 7.75, 22.13], [2.24, 9.44, 22.08], [-5.1, 5.2, 22.06], [1.32, 11.64, 22.17], [-4.8, 15.87, 22.18], [-2.57, 3.42, 22.32], [-1.02, 11.72, 22.24], [-3.51, 14.01, 22.29], [-1.69, 1.2, 22.4], [-9.84, 8.57, 23.48], [-4.89, 6.65, 23.81], [-7.08, 6.46, 23.68], [-3.45, 11.06, 23.87], [-1.47, 4.21, 24.04], [1.47, 8.73, 24.02], [-2.92, 5.79, 24.9], [0.83, 10.89, 24.11], [-1.32, 10.59, 24.1], [4.28, 8.71, 24.69], [-3.18, 6.98, 48.1], [-1.56, 8.88, 48.92], [-1.99, 10.09, 46.57], [-4.55, 10.83, 46.42], [-3.03, 6.53, 44.25], [-1.51, 8.72, 44.3], [-2.01, 10.11, 42.08], [-4.57, 10.85, 42.08], [-3.03, 6.51, 39.89], [-1.51, 8.68, 39.89], [-2.01, 10.11, 37.7], [-4.57, 10.85, 37.7], [-3.03, 6.51, 35.5], [-1.51, 8.68, 35.5], [-2.01, 10.11, 33.31], [-4.57, 10.85, 33.31], [-3.04, 6.46, 31.08], [-1.51, 8.62, 31.19], [-2.07, 9.98, 29.0], [-4.59, 10.82, 29.05], [-3.01, 6.46, 26.54], [-1.6, 8.75, 26.73], [-9.29, 11.3, 48.1], [-7.68, 13.2, 48.92], [-8.1, 14.41, 46.57], [1.57, 6.51, 46.42], [-9.14, 10.85, 44.25], [-7.62, 13.04, 44.3], [-8.13, 14.44, 42.08], [1.55, 6.52, 42.08], [-9.14, 10.83, 39.89], [-7.62, 13.01, 39.89], [-8.13, 14.44, 37.7], [1.55, 6.52, 37.7], [-9.14, 10.83, 35.5], [-7.62, 13.01, 35.5], [-8.13, 14.44, 33.31], [1.55, 6.52, 33.31], [-9.13, 10.84, 31.08], [-7.63, 13.04, 31.09], [-8.03, 14.52, 28.88], [1.59, 6.43, 28.96], [-8.96, 11.07, 26.68], [-7.61, 13.32, 26.55], [0.89, 8.42, 48.1], [2.51, 10.32, 48.92], [-4.03, 2.89, 46.57], [-0.47, 12.27, 46.42], [1.04, 7.97, 44.25], [2.56, 10.16, 44.3], [-4.05, 2.91, 42.08], [-0.49, 12.29, 42.08], [1.04, 7.95, 39.89], [2.56, 10.13, 39.89], [-4.05, 2.91, 37.7], [-0.49, 12.29, 37.7], [1.04, 7.95, 35.5], [2.56, 10.13, 35.5], [-4.05, 2.91, 33.31], [-0.49, 12.29, 33.31], [1.05, 7.92, 31.12], [2.62, 10.06, 31.19], [-3.99, 2.92, 29.08], [-0.48, 12.08, 29.22], [0.88, 8.49, 27.5], [2.3, 10.53, 26.7], [-5.22, 12.74, 48.1], [-3.6, 14.64, 48.92], [-10.14, 7.21, 46.57], [-6.58, 16.6, 46.42], [-5.07, 12.3, 44.25], [-3.55, 14.48, 44.3], [-10.16, 7.23, 42.08], [5.62, 7.96, 42.08], [-5.07, 12.27, 39.89], [-3.55, 14.45, 39.89], [-10.16, 7.23, 37.7], [5.62, 7.96, 37.7], [-5.07, 12.27, 35.5], [-3.55, 14.45, 35.5], [-10.16, 7.23, 33.31], [5.62, 7.96, 33.31], [-5.08, 12.34, 31.18], [-3.61, 14.55, 31.04], [-10.25, 7.33, 28.76], [5.55, 8.12, 28.64], [-5.2, 12.77, 27.43], [-3.42, 14.51, 26.6], [-1.14, 1.21, 48.1], [0.47, 3.12, 48.92], [0.05, 4.33, 46.57], [-2.51, 5.07, 46.42], [-0.99, 0.77, 44.25], [0.53, 2.95, 44.3], [0.02, 4.35, 42.08], [-2.53, 5.08, 42.08], [-1.0, 0.75, 39.89], [0.53, 2.92, 39.89], [0.02, 4.35, 37.7], [-2.53, 5.08, 37.7], [-1.0, 0.75, 35.5], [0.53, 2.92, 35.5], [0.02, 4.35, 33.31], [-2.53, 5.08, 33.31], [-0.94, 0.7, 31.02], [0.54, 2.91, 31.14], [0.01, 4.25, 28.9], [-2.5, 5.1, 28.85], [4.68, 9.49, 26.23], [0.43, 3.0, 26.62], [-7.26, 5.54, 48.1], [-5.64, 7.44, 48.92], [-6.06, 8.65, 46.57], [-8.62, 9.39, 46.42], [-7.11, 5.09, 44.25], [-5.59, 7.27, 44.3], [-6.09, 8.67, 42.08], [-8.64, 9.4, 42.08], [-7.11, 5.07, 39.89], [-5.58, 7.24, 39.89], [-6.09, 8.67, 37.7], [-8.64, 9.4, 37.7], [-7.11, 5.07, 35.5], [-5.58, 7.24, 35.5], [-6.09, 8.67, 33.31], [-8.64, 9.4, 33.31], [-7.19, 5.11, 31.18], [-5.59, 7.24, 31.14], [-6.14, 8.66, 28.96], [-8.65, 9.47, 28.84], [-7.19, 5.32, 27.59], [-5.6, 7.2, 26.88]], "relaxed_positions_A": [[1.74, 5.12, 7.13], [5.42, 8.01, 7.1], [-7.07, 9.47, 7.08], [-8.3, 13.78, 7.17], [-7.84, 11.57, 7.33], [-1.75, 7.26, 7.34], [-5.73, 11.91, 7.48], [2.05, 3.07, 7.42], [-0.43, 5.52, 7.29], [-4.92, 9.83, 7.5], [-0.76, 8.55, 8.71], [4.39, 6.61, 8.71], [2.04, 6.4, 8.84], [-0.49, 2.27, 8.99], [-1.5, 4.28, 8.96], [-7.67, 8.62, 9.03], [-5.62, 14.97, 9.12], [-8.2, 10.82, 9.36], [-10.54, 10.66, 9.31], [-5.43, 8.74, 9.36], [-1.33, 7.4, 10.73], [-5.63, 11.89, 10.77], [-8.16, 14.25, 10.75], [-0.47, 5.26, 10.86], [1.73, 5.68, 10.96], [-4.4, 10.01, 10.94], [2.05, 3.47, 11.02], [0.84, 7.84, 11.1], [-11.37, 9.43, 11.11], [-7.83, 12.04, 11.18], [3.92, 8.64, 12.49], [-4.78, 13.1, 12.56], [-2.33, 6.71, 12.57], [-8.44, 10.48, 12.72], [-7.64, 15.12, 12.81], [1.53, 2.16, 12.81], [-0.73, 2.48, 12.89], [2.33, 6.25, 13.04], [1.73, 8.5, 13.05], [-6.97, 12.97, 13.12], [-4.38, 9.58, 14.43], [2.19, 3.52, 14.51], [-0.86, 5.12, 14.52], [-11.23, 9.5, 14.59], [-1.73, 7.28, 14.68], [-7.84, 11.6, 14.68], [0.47, 7.7, 14.76], [5.12, 7.38, 14.83], [-6.58, 9.72, 14.84], [1.33, 5.54, 14.92], [-6.84, 12.87, 16.23], [1.33, 2.3, 16.3], [-4.05, 10.76, 16.31], [2.58, 6.62, 16.47], [-7.64, 8.64, 16.55], [-1.53, 4.32, 16.55], [-8.69, 10.66, 16.63], [-2.06, 6.52, 16.79], [-7.44, 14.98, 16.79], [0.73, 4.41, 16.87], [-7.44, 11.74, 18.18], [0.47, 7.56, 18.26], [-11.23, 9.91, 18.26], [-6.58, 9.58, 18.34], [-4.38, 10.0, 18.42], [1.73, 5.68, 18.42], [5.12, 7.79, 18.5], [-5.25, 12.16, 18.57], [-8.31, 13.77, 18.58], [-1.73, 7.7, 18.66], [0.84, 4.34, 20.05], [-7.86, 8.78, 20.08], [-8.44, 11.07, 20.05], [-5.4, 14.78, 20.19], [1.52, 2.16, 20.29], [4.57, 6.49, 20.29], [2.31, 6.8, 20.38], [-3.79, 10.54, 20.52], [-1.33, 4.17, 20.56], [-10.05, 8.66, 20.55], [1.76, 5.33, 22.02], [5.19, 7.83, 22.02], [-7.12, 9.53, 22.11], [-8.2, 13.83, 22.06], [-7.81, 11.65, 22.05], [-1.66, 7.34, 22.11], [-5.63, 12.02, 22.26], [-10.03, 11.68, 22.37], [-0.54, 5.42, 22.49], [-4.76, 9.86, 22.52], [-0.69, 8.64, 23.53], [4.43, 6.64, 23.83], [2.17, 6.73, 23.65], [-0.39, 2.39, 23.62], [-4.52, 13.0, 23.9], [-7.65, 8.5, 24.1], [-5.74, 14.73, 23.84], [-8.61, 10.35, 25.15], [-10.57, 10.44, 24.05], [-5.47, 8.67, 24.14], [-1.32, 13.77, 7.13], [-3.74, 8.01, 7.1], [2.1, 9.47, 7.08], [-5.24, 5.14, 7.17], [1.32, 11.57, 7.33], [-4.81, 15.91, 7.34], [-2.68, 3.27, 7.48], [-1.01, 11.71, 7.42], [-3.49, 14.17, 7.29], [4.25, 9.83, 7.5], [-9.92, 8.55, 8.71], [-4.77, 6.61, 8.71], [-7.13, 6.4, 8.84], [-3.55, 10.91, 8.99], [-4.55, 12.93, 8.96], [1.5, 8.62, 9.03], [-2.56, 6.33, 9.12], [0.96, 10.82, 9.36], [-1.37, 10.66, 9.31], [3.74, 8.74, 9.36], [-4.38, 16.05, 10.73], [-2.57, 3.25, 10.77], [-5.1, 5.61, 10.75], [-3.53, 13.9, 10.86], [-7.44, 5.68, 10.96], [-1.35, 1.37, 10.94], [-1.0, 12.11, 11.02], [-8.33, 7.84, 11.1], [-2.21, 9.43, 11.11], [-4.77, 3.39, 11.18], [-5.25, 8.64, 12.49], [-1.73, 4.46, 12.56], [-5.38, 15.36, 12.57], [0.73, 10.48, 12.72], [-4.58, 6.48, 12.81], [-1.53, 10.8, 12.81], [-3.78, 11.13, 12.89], [-6.84, 6.25, 13.04], [-7.44, 8.5, 13.05], [-3.92, 4.33, 13.12], [-1.33, 0.94, 14.43], [-0.86, 12.16, 14.51], [-3.92, 13.77, 14.52], [-2.06, 9.5, 14.59], [-4.78, 15.92, 14.68], [1.33, 11.6, 14.68], [-8.69, 7.7, 14.76], [-4.05, 7.38, 14.83], [2.58, 9.72, 14.84], [-7.84, 5.54, 14.92], [-3.78, 4.23, 16.23], [-1.73, 10.94, 16.3], [-0.99, 2.12, 16.31], [-6.58, 6.62, 16.47], [1.53, 8.64, 16.55], [-4.58, 12.96, 16.55], [0.47, 10.66, 16.63], [-5.12, 15.17, 16.79], [-4.38, 6.34, 16.79], [-2.33, 13.05, 16.87], [-4.38, 3.1, 18.18], [-8.69, 7.56, 18.26], [-2.06, 9.91, 18.26], [2.58, 9.58, 18.34], [-1.33, 1.36, 18.42], [-7.44, 5.68, 18.42], [-4.05, 7.79, 18.5], [-2.19, 3.52, 18.57], [-5.25, 5.13, 18.58], [-4.78, 16.35, 18.66], [-2.21, 12.96, 19.93], [1.35, 8.79, 20.05], [0.74, 11.01, 20.04], [-2.29, 6.16, 20.21], [-1.53, 10.82, 20.26], [-4.57, 6.49, 20.29], [-6.81, 6.84, 20.36], [-0.75, 1.92, 20.53], [-4.37, 12.8, 20.51], [-0.85, 8.63, 20.58], [-7.42, 5.28, 21.9], [-3.81, 7.76, 22.11], [2.22, 9.45, 22.08], [-5.1, 5.2, 22.04], [1.31, 11.64, 22.17], [-4.81, 15.87, 22.17], [-2.58, 3.42, 22.33], [-1.02, 11.72, 22.23], [-3.51, 14.0, 22.28], [-1.69, 1.21, 22.42], [-9.83, 8.58, 23.44], [-4.89, 6.64, 23.8], [-7.07, 6.45, 23.67], [-3.46, 11.06, 23.84], [-1.47, 4.23, 24.04], [1.43, 8.74, 24.01], [-2.93, 5.8, 24.92], [0.82, 10.9, 24.11], [-1.33, 10.61, 24.11], [4.33, 8.72, 24.71], [-3.18, 6.96, 48.14], [-1.57, 8.86, 48.96], [-1.99, 10.07, 46.61], [-4.55, 10.82, 46.46], [-3.03, 6.51, 44.29], [-1.51, 8.7, 44.34], [-2.02, 10.09, 42.12], [-4.57, 10.83, 42.12], [-3.03, 6.49, 39.93], [-1.51, 8.67, 39.93], [-2.02, 10.09, 37.74], [-4.57, 10.83, 37.74], [-3.03, 6.49, 35.54], [-1.51, 8.67, 35.54], [-2.02, 10.09, 33.35], [-4.57, 10.83, 33.35], [-3.03, 6.44, 31.11], [-1.52, 8.61, 31.21], [-2.05, 9.98, 29.02], [-4.58, 10.8, 29.06], [-3.05, 6.45, 26.56], [-1.61, 8.73, 26.73], [-9.29, 11.28, 48.14], [-7.68, 13.18, 48.96], [-8.1, 14.39, 46.61], [1.57, 6.49, 46.46], [-9.14, 10.84, 44.29], [-7.62, 13.02, 44.34], [-8.13, 14.42, 42.12], [1.54, 6.5, 42.12], [-9.15, 10.81, 39.93], [-7.62, 12.99, 39.93], [-8.13, 14.42, 37.74], [1.54, 6.5, 37.74], [-9.15, 10.81, 35.54], [-7.62, 12.99, 35.54], [-8.13, 14.42, 33.35], [1.54, 6.5, 33.35], [-9.14, 10.82, 31.13], [-7.63, 13.02, 31.12], [-8.03, 14.51, 28.92], [1.58, 6.41, 28.99], [-8.99, 11.03, 26.71], [-7.61, 13.28, 26.57], [0.89, 8.4, 48.14], [2.51, 10.3, 48.96], [-4.03, 2.87, 46.61], [-0.47, 12.26, 46.46], [1.04, 7.95, 44.29], [2.56, 10.14, 44.34], [-4.05, 2.89, 42.12], [-0.49, 12.27, 42.12], [1.04, 7.93, 39.93], [2.56, 10.11, 39.93], [-4.05, 2.89, 37.74], [-0.49, 12.27, 37.74], [1.04, 7.93, 35.54], [2.56, 10.11, 35.54], [-4.05, 2.89, 33.35], [-0.49, 12.27, 33.35], [1.05, 7.9, 31.16], [2.62, 10.05, 31.22], [-3.99, 2.9, 29.11], [-0.48, 12.09, 29.19], [0.88, 8.43, 27.48], [2.36, 10.46, 26.74], [-5.22, 12.72, 48.14], [-3.6, 14.62, 48.96], [-10.14, 7.19, 46.61], [-6.58, 16.58, 46.46], [-5.07, 12.28, 44.29], [-3.55, 14.46, 44.34], [-10.16, 7.21, 42.12], [5.62, 7.95, 42.12], [-5.07, 12.26, 39.93], [-3.55, 14.43, 39.93], [-10.16, 7.21, 37.74], [5.62, 7.95, 37.74], [-5.07, 12.26, 35.54], [-3.55, 14.43, 35.54], [-10.16, 7.21, 33.35], [5.62, 7.95, 33.35], [-5.08, 12.31, 31.21], [-3.6, 14.52, 31.09], [-10.25, 7.3, 28.84], [5.55, 8.11, 28.66], [-5.2, 12.73, 27.42], [-3.45, 14.54, 26.6], [-1.15, 1.2, 48.14], [0.47, 3.1, 48.96], [0.05, 4.31, 46.61], [-2.51, 5.05, 46.46], [-1.0, 0.75, 44.29], [0.53, 2.93, 44.34], [0.02, 4.33, 42.12], [-2.53, 5.06, 42.12], [-1.0, 0.73, 39.93], [0.53, 2.9, 39.93], [0.02, 4.33, 37.74], [-2.53, 5.06, 37.74], [-1.0, 0.73, 35.54], [0.53, 2.9, 35.54], [0.02, 4.33, 33.35], [-2.53, 5.06, 33.35], [-0.94, 0.68, 31.06], [0.53, 2.89, 31.17], [0.01, 4.23, 28.93], [-2.51, 5.09, 28.86], [4.74, 9.47, 26.26], [0.44, 3.01, 26.63], [-7.26, 5.52, 48.14], [-5.64, 7.42, 48.96], [-6.06, 8.63, 46.61], [-8.62, 9.37, 46.46], [-7.11, 5.07, 44.29], [-5.59, 7.26, 44.34], [-6.09, 8.65, 42.12], [-8.64, 9.39, 42.12], [-7.11, 5.05, 39.93], [-5.59, 7.22, 39.93], [-6.09, 8.65, 37.74], [-8.64, 9.39, 37.74], [-7.11, 5.05, 35.54], [-5.59, 7.22, 35.54], [-6.09, 8.65, 33.35], [-8.64, 9.39, 33.35], [-7.17, 5.09, 31.21], [-5.58, 7.22, 31.19], [-6.15, 8.65, 29.03], [-8.67, 9.46, 28.88], [-7.18, 5.33, 27.54], [-5.64, 7.26, 26.88]], "largest_force_eV_per_A": 0.076}, "run_times": ["structure search with the learned potential PET-MAD and D3 (332 atoms): 966 s on 16 vCPUs (AMD EPYC).", "r²SCAN+rVV10 potentials and edges of a bulk crystal in our DFT code, 2 runs (2 to 40 atoms): 8 to 9 s each on 16 vCPUs (AMD EPYC).", "HSE06 band edges of a bulk crystal in our DFT code (40 atoms): 12 s on 60 vCPUs (AMD EPYC).", "HSE06 band edges of a bulk crystal in our DFT code (2 atoms): 15 s on 16 vCPUs (AMD EPYC).", "r²SCAN+rVV10 relaxation of a slab in our DFT code, 5 runs (132 to 332 atoms): 87 to 2,479 s each on 16 vCPUs (AMD EPYC, Intel Xeon).", "r²SCAN+rVV10 single point of a slab in our DFT code, 5 runs (132 to 332 atoms): 101 to 837 s each on 16 vCPUs (Intel Xeon)."]}